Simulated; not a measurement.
{"subject": "Diffusion of C along the coincidence interface of Cu(111) with W(110)", "series": ["Solutes and the host's own atoms diffusing along the coincidence interface of Cu(111) with W(110), in which the moving element changes", "Diffusion of C along interfaces of Cu (fcc), in which the liner or cap changes"], "method": "Plane-wave PAW r²SCAN, at a cutoff of 450 eV, with no spin–orbit coupling, zero-point energy, tunnelling or entropy. The periodic cell has 184 sites and one defect, 8.8 Å from its images. Its size is fixed, as are the atoms at its second interface, 12.6 Å away through the Cu and 9.0 Å on the other side. The perfect crystal's cell has 108 sites, and meshes that are about as dense. A learned potential proposed the defect's forms and the hops between them, some of several atoms at once, from 4.5 Å into the Cu, where heights are negative, to 1.0 Å beyond the interface. The guest wasn't tried on the sites of the W or inside that, where it may lie lower. An optimiser of ours then relaxed on r²SCAN's forces the forms that might be lowest, and the forms and saddles of the lowest routes, aiming at 0.03 eV/Å, on 3 k-points and with a Gaussian smearing of 0.25 eV. Those runs had no spin. Hops in which atoms pass from site to site in a ring round the cell were left out. Each relaxed hop was traced from end to end, in steps that move no atom by more than about 1 Å, so a short one may have no points but its ends and its top. No frequencies were calculated. Each energy is a single point on 24 k-points, with a search for lower electronic states, extrapolated from a smearing of 0.15 eV. There the program solves a few k-points and interpolates to the rest, and the search's trials take a coarser mesh. The other methods are such single points on r²SCAN's deciding structures, on 24 k-points, scaled to their own volume of Cu: PBEsol (390 eV, lengths × 0.9964) and RPBE (390 eV, lengths × 1.0269). Lengths, charges and moments are r²SCAN's. A route is a chain of hops that carries C on without end, at least partly along the named direction, and its migration barrier is its highest point over that defect's lowest form. Each activation energy counts from the lowest state in its own cell, so where the interface binds the mover it can have a higher one than the crystal and still carry more. An activation energy adds the cost of forming that defect from the lowest state of C in the same cell, with the host's atoms taken from or given to the perfect crystal. C was made to travel only as an interstitial.", "known_errors": "In random cases without a gap, a second search, twice as hard and on another potential, changed the easiest direction's value by 0.03 eV on average (2% of the mean value), and by over 0.1 eV in 4 of 32, and the other direction's by 0.02 eV on average (1% of the mean value), and by over 0.1 eV in 3 of 32. In tests, mostly of metals' grain boundaries, a new search in a cell of about twice the area changed the easiest direction's value by 0.15 eV on average (8% of the mean value), and by over 0.1 eV in 7 of 12, and the other direction's by 0.13 eV on average (6% of the mean value), and by over 0.1 eV in 3 of 11. One ordered boundary or interface at 0 K isn't a real one, which is more disordered and has many routes.", "lab_check": "This sort missed its lab check, of activation energies along wires' interfaces. Differences between liners or caps were off by 0.39 eV, or 128% of their measured size. Real liners and caps are often amorphous, and ours are crystals.", "clean_interface": {"method": "r²SCAN", "surface_cells_of_wire_and_partner": [10, 8], "angle_between_their_shortest_lattice_vectors_deg": 5.3, "wire_strain_percent": 0, "partner_principal_strains_percent": [-0.3, -2.3], "wire_thickness_A": 12.6, "partner_thickness_A": 9.0, "wire_atoms_in_a_full_layer": 20, "wire_atoms_added_at_the_interface": 0, "wires_outer_layers": [{"atoms": 20, "spacing_from_the_partners_first_layer_A": 2.25}], "pairs_across_the_interface": {"Cu-W": {"shortest_A": 2.62, "within_3.53_A": {"pairs_per_nm2": 57.8, "mean_A": 2.87}}}, "work_of_separation_J_m2": 3.78, "work_of_parting_one_layer_within_the_wire_J_m2": 3.18, "found_by": "learned potentials' searches over translations and the number of the wire's atoms, with the lowest forms relaxed in r²SCAN. The orientation and termination were chosen, and the interface was kept sharp."}, "doubts": ["Some of these results are doubtful; see the notes after them."], "in_the_perfect_crystal": [{"defect": "C on a site", "searched": {"PET-MAD": {"starts": 5, "forms": 1}, "r²SCAN": {"forms": 1}}, "forms": [{"form": "A", "C": {"neighbours_A": {"Cu": [1.89, 1.89, 1.89, 1.89, 2.04]}, "next_atom_beyond_those_A": 2.96, "Voronoi_volume_A3": 9.7, "from_the_nearest_Cu_site_A": 1.55, "Bader_charge_e": -0.89}, "over_the_lowest_form_eV": {"r²SCAN": 0.0}}], "lowest_form_over_the_lowest_state_of_C_here_eV": {"r²SCAN": 1.0, "PBEsol": 1.09, "RPBE": 0.93}}, {"defect": "C as an interstitial", "searched": {"PET-MAD": {"starts": 19, "forms": 1, "paths": 3}, "r²SCAN": {"forms": 1, "paths": 1}}, "forms": [{"form": "A", "C": {"neighbours_A": {"Cu": [1.9, 1.91, 1.91, 1.91, 1.91, 1.91]}, "next_atom_beyond_those_A": 3.13, "Voronoi_volume_A3": 6.9, "Bader_charge_e": -1.01}, "over_the_lowest_form_eV": {"r²SCAN": 0.0}}], "lowest_form_over_the_lowest_state_of_C_here_eV": {"r²SCAN": 0.0, "PBEsol": 0.0, "RPBE": 0.0}, "main_hops": [{"hop": 1, "between_forms": ["A", "A"], "atoms_that_move_A": [["C", 2.53]], "C_at_the_top": {"neighbours_A": {"Cu": [1.78, 1.78, 2.07, 2.07, 2.08, 2.08]}, "next_atom_beyond_those_A": 2.88, "Voronoi_volume_A3": 7.6, "Bader_charge_e": -0.94}, "top_over_its_two_ends_eV": {"r²SCAN": [1.16, 1.16]}, "top_over_the_lowest_form_eV": {"r²SCAN": 1.16}}], "lowest_route_in_any_direction": {"hops_in_a_repeat": 1, "repeat_A": 2.53, "highest_hop": 1, "migration_barrier_eV": {"r²SCAN": 1.16, "PBEsol": 1.2, "RPBE": 1.06}}}], "at_the_interface": [{"defect": "C on a site", "searched": {"PET-MAD": {"starts": 26, "forms": 10}, "r²SCAN": {"forms": 5}}, "forms": [{"form": "A", "C": {"height_A": -0.14, "neighbours_A": {"Cu": [1.91, 2.01], "W": [2.1, 2.1, 2.11]}, "next_atom_beyond_those_A": 3.03, "Voronoi_volume_A3": 10.9, "from_the_nearest_Cu_site_A": 1.44, "Bader_charge_e": -1.3}, "over_the_lowest_form_eV": {"r²SCAN": 0.0}}, {"form": "B", "C": {"height_A": -0.06, "neighbours_A": {"Cu": [1.94, 2.01], "W": [2.03, 2.07]}, "next_atom_beyond_those_A": 2.35, "Voronoi_volume_A3": 11.0, "from_the_nearest_Cu_site_A": 1.37, "Bader_charge_e": -1.31}, "over_the_lowest_form_eV": {"r²SCAN": 0.03}}], "lowest_form_over_the_lowest_state_of_C_here_eV": {"r²SCAN": 0.78, "PBEsol": 0.87, "RPBE": 0.83}}, {"defect": "C as an interstitial", "searched": {"PET-MAD": {"starts": 102, "forms": 19, "paths": 69}, "r²SCAN": {"forms": 4, "paths": 5}}, "forms": [{"form": "A", "C": {"height_A": -0.05, "neighbours_A": {"Cu": [1.93, 1.93, 1.99], "W": [2.05, 2.09, 2.17]}, "next_atom_beyond_those_A": 2.87, "Voronoi_volume_A3": 8.4, "Bader_charge_e": -1.4}, "over_the_lowest_form_eV": {"r²SCAN": 0.0}}, {"form": "B", "C": {"height_A": -0.04, "neighbours_A": {"Cu": [1.92, 1.93, 1.98], "W": [2.06, 2.1, 2.14]}, "next_atom_beyond_those_A": 2.95, "Voronoi_volume_A3": 8.3, "Bader_charge_e": -1.4}, "over_the_lowest_form_eV": {"r²SCAN": 0.01}}, {"form": "C", "C": {"height_A": -0.02, "neighbours_A": {"Cu": [1.9, 1.93, 2.12], "W": [2.02, 2.11, 2.22]}, "next_atom_beyond_those_A": 2.74, "Voronoi_volume_A3": 8.5, "Bader_charge_e": -1.39}, "over_the_lowest_form_eV": {"r²SCAN": 0.08}}, {"form": "D", "C": {"height_A": -0.03, "neighbours_A": {"Cu": [1.9, 1.93, 2.07], "W": [2.03, 2.11, 2.18]}, "next_atom_beyond_those_A": 2.84, "Voronoi_volume_A3": 8.4, "Bader_charge_e": -1.39}, "over_the_lowest_form_eV": {"r²SCAN": 0.08}}], "lowest_form_over_the_lowest_state_of_C_here_eV": {"r²SCAN": 0.0, "PBEsol": 0.0, "RPBE": 0.0}, "main_hops": [{"hop": 1, "between_forms": ["A", "C"], "atoms_that_move_A": [["C", 2.74]], "C_at_the_top": {"height_A": -0.23, "neighbours_A": {"Cu": [1.86, 1.91, 2.23, 2.36], "W": [2.0, 2.04]}, "next_atom_beyond_those_A": 2.89, "Voronoi_volume_A3": 8.9, "Bader_charge_e": -1.23}, "top_over_its_two_ends_eV": {"r²SCAN": [0.99, 0.91]}, "top_over_the_lowest_form_eV": {"r²SCAN": 0.99}}, {"hop": 2, "between_forms": ["B", "D"], "atoms_that_move_A": [["C", 2.71]], "C_at_the_top": {"height_A": -0.2, "neighbours_A": {"Cu": [1.85, 1.91, 2.18, 2.43], "W": [1.99, 2.04]}, "next_atom_beyond_those_A": 2.85, "Voronoi_volume_A3": 8.8, "Bader_charge_e": -1.23}, "top_over_its_two_ends_eV": {"r²SCAN": [1.04, 0.97]}, "top_over_the_lowest_form_eV": {"r²SCAN": 1.05}}, {"hop": 3, "between_forms": ["A", "A"], "atoms_that_move_A": [["C", 2.67]], "C_at_the_top": {"height_A": -0.23, "neighbours_A": {"Cu": [1.83, 1.96, 2.15], "W": [1.97, 2.07]}, "next_atom_beyond_those_A": 2.51, "Voronoi_volume_A3": 9.0, "Bader_charge_e": -1.23}, "top_over_its_two_ends_eV": {"r²SCAN": [1.26, 1.26]}, "top_over_the_lowest_form_eV": {"r²SCAN": 1.26}}, {"hop": 4, "between_forms": ["B", "B"], "atoms_that_move_A": [["C", 2.66]], "C_at_the_top": {"height_A": -0.18, "neighbours_A": {"Cu": [1.82, 1.95, 2.12], "W": [1.96, 2.06]}, "next_atom_beyond_those_A": 2.54, "Voronoi_volume_A3": 8.9, "Bader_charge_e": -1.24}, "top_over_its_two_ends_eV": {"r²SCAN": [1.32, 1.32]}, "top_over_the_lowest_form_eV": {"r²SCAN": 1.33}}], "lowest_route_along_[-101]": {"hops_in_a_repeat": 8, "repeat_A": {"[-101]": 12.64, "[1-21]": 0.0}, "highest_hop": 4, "migration_barrier_eV": {"r²SCAN": 1.33, "PBEsol": 1.35, "RPBE": 1.12}}, "lowest_route_along_[1-21]": {"hops_in_a_repeat": 2, "repeat_A": {"[-101]": 0.0, "[1-21]": 4.38}, "highest_hop": 3, "migration_barrier_eV": {"r²SCAN": 1.26, "PBEsol": 1.29, "RPBE": 1.1}}}], "result": {"in the perfect crystal": {"carried_in_r²SCAN_by": "C as an interstitial", "activation_energy_eV": {"r²SCAN": 1.16, "PBEsol": 1.2, "RPBE": 1.06}}, "along [-101]": {"carried_in_r²SCAN_by": "C as an interstitial", "activation_energy_eV": {"r²SCAN": 1.33, "PBEsol": 1.35, "RPBE": 1.12}}, "along [1-21]": {"carried_in_r²SCAN_by": "C as an interstitial", "activation_energy_eV": {"r²SCAN": 1.26, "PBEsol": 1.29, "RPBE": 1.1}}, "segregation_energy_eV_negative_if_bound": {"r²SCAN": -1.92, "PBEsol": -1.86, "RPBE": -1.99}, "easiest_top_over_the_lowest_state_in_the_perfect_crystal_eV": {"r²SCAN": -0.65, "PBEsol": -0.57, "RPBE": -0.89}, "easiest_direction_less_the_perfect_crystal_eV": {"r²SCAN": 0.1, "PBEsol": 0.09, "RPBE": 0.04}, "agreement": "In r²SCAN and PBEsol the activation energy is higher along the interface. In RPBE the difference is within 0.05 eV of zero. They span 0.06 eV, or 60% of the largest.", "with_the_segregation_energy_counted": {"about": "That difference plus the segregation energy is the change in the activation energy of the flux of C, while it's dilute and in equilibrium with the perfect crystal. A strongly bound one soon fills its sites, and then gains less.", "easiest_direction_less_the_perfect_crystal_eV": {"r²SCAN": -1.81, "PBEsol": -1.76, "RPBE": -1.95}, "agreement": "The methods agree on the sign. In r²SCAN, PBEsol and RPBE that flux has a lower activation energy along the interface. They span 0.19 eV, or 10% of the largest."}, "log10_rates": {"about": "The common logarithm of (kT/h) exp(−E/kT), per second, with that activation energy as E. The prefactor is assumed, and entropies and correlation are left out, so it may be off by a few powers of ten.", "at_100_C": {"easiest direction": {"r²SCAN": -4.1, "PBEsol": -4.5, "RPBE": -2.0, "spread": 2.5}, "perfect crystal": {"r²SCAN": -2.8, "PBEsol": -3.3, "RPBE": -1.4, "spread": 1.9}}, "at_400_C": {"easiest direction": {"r²SCAN": 3.7, "PBEsol": 3.5, "RPBE": 4.9, "spread": 1.4}, "perfect crystal": {"r²SCAN": 4.5, "PBEsol": 4.2, "RPBE": 5.2, "spread": 1.0}}}}, "structures": {"of": "C as an interstitial, at the interface, relaxed in r²SCAN", "cell_A": [[0.0, 8.7579, 0.0], [-12.641, 0.0, 0.0], [0.0, 0.7303, 21.6054]], "interface_at_z_A": 10.8, "symbols": "Cu Cu Cu Cu Cu Cu Cu Cu Cu Cu W W W W W W W W Cu Cu Cu Cu Cu Cu Cu Cu Cu Cu W W W W W W W W Cu Cu Cu Cu Cu Cu Cu Cu Cu Cu Cu Cu Cu Cu Cu Cu Cu Cu Cu Cu Cu Cu Cu Cu Cu Cu Cu Cu Cu Cu Cu Cu Cu Cu Cu Cu Cu Cu Cu Cu Cu Cu Cu Cu Cu Cu Cu Cu Cu Cu W W W W W W W W W W W W W W W W W W W W W W W W Cu Cu Cu Cu Cu Cu Cu Cu Cu Cu Cu Cu Cu Cu Cu Cu Cu Cu Cu Cu Cu Cu Cu Cu Cu Cu Cu Cu Cu Cu Cu Cu Cu Cu Cu Cu Cu Cu Cu Cu Cu Cu Cu Cu Cu Cu Cu Cu Cu Cu W W W W W W W W W W W W W W W W W W W W W W W W C", "lowest_form_A": [[-3.97, 3.23, 20.98], [-5.22, 1.21, 20.97], [-1.44, 2.96, 20.85], [-2.72, 0.88, 20.92], [-11.51, 3.06, 20.92], [-0.15, 0.77, 20.85], [-9.02, 3.4, 20.97], [-10.26, 1.04, 20.98], [-6.48, 3.5, 20.92], [-7.76, 1.31, 20.92], [-3.16, 2.19, 18.68], [-1.58, 4.4, 18.65], [-0.01, 2.21, 18.65], [-11.07, 4.38, 18.68], [-9.49, 2.15, 18.69], [-7.91, 4.32, 18.69], [-6.33, 2.13, 18.69], [-4.74, 4.34, 18.69], [-3.97, 7.61, 20.98], [-5.22, 5.59, 20.97], [-1.44, 7.33, 20.85], [-2.72, 5.25, 20.92], [-11.51, 7.44, 20.92], [-0.15, 5.14, 20.85], [-9.02, 7.78, 20.97], [-10.26, 5.42, 20.98], [-6.48, 7.88, 20.92], [-7.76, 5.69, 20.92], [-3.16, 6.56, 18.68], [-1.58, 8.78, 18.65], [-0.01, 6.59, 18.65], [-11.07, 8.76, 18.68], [-9.49, 6.53, 18.69], [-7.91, 8.7, 18.69], [-6.33, 6.51, 18.69], [-4.74, 8.72, 18.69], [-2.7, 1.75, 1.37], [-3.98, 4.0, 1.42], [-0.15, 1.71, 1.34], [-1.42, 3.9, 1.34], [-10.23, 1.81, 1.41], [-11.51, 3.94, 1.37], [-7.72, 1.9, 1.43], [-8.97, 4.06, 1.43], [-5.24, 1.87, 1.44], [-6.48, 4.09, 1.43], [-7.72, 3.32, 3.51], [-8.98, 1.12, 3.49], [-5.21, 3.31, 3.5], [-6.47, 1.13, 3.52], [-2.68, 3.25, 3.42], [-3.94, 1.09, 3.47], [-0.14, 3.23, 3.39], [-1.41, 1.04, 3.4], [-10.24, 3.28, 3.45], [-11.52, 1.06, 3.41], [-6.45, 2.6, 5.58], [-7.71, 0.4, 5.58], [-3.92, 2.56, 5.52], [-5.18, 0.39, 5.57], [-1.39, 2.51, 5.44], [-2.65, 0.33, 5.48], [-11.51, 2.52, 5.45], [-0.13, 0.31, 5.45], [-8.97, 2.57, 5.54], [-10.25, 0.35, 5.5], [-5.16, 1.9, 7.62], [-6.44, 4.11, 7.65], [-2.62, 1.78, 7.54], [-3.89, 4.03, 7.57], [-0.12, 1.73, 7.48], [-1.39, 3.95, 7.48], [-10.24, 1.82, 7.54], [-11.5, 3.97, 7.49], [-7.7, 1.92, 7.64], [-8.97, 4.07, 7.6], [-3.89, 1.14, 9.63], [-5.14, 3.5, 9.7], [-1.41, 0.88, 9.62], [-2.67, 3.2, 9.61], [-11.41, 0.93, 9.54], [-0.13, 3.19, 9.46], [-8.96, 1.26, 9.68], [-10.22, 3.3, 9.6], [-6.41, 1.39, 9.76], [-7.71, 3.56, 9.74], [-11.03, 2.17, 11.97], [-9.47, 4.34, 11.92], [-7.89, 2.14, 11.96], [-6.32, 4.33, 11.95], [-4.74, 2.16, 11.94], [-3.17, 4.37, 11.91], [-1.62, 2.2, 11.98], [0.0, 4.4, 11.88], [-0.0, 2.18, 14.19], [-11.06, 4.36, 14.16], [-9.47, 2.16, 14.2], [-7.9, 4.34, 14.19], [-6.32, 2.15, 14.18], [-4.74, 4.35, 14.18], [-3.18, 2.17, 14.19], [-1.58, 4.37, 14.15], [-1.59, 2.19, 16.43], [-0.0, 4.38, 16.42], [-11.06, 2.18, 16.44], [-9.48, 4.35, 16.44], [-7.9, 2.15, 16.45], [-6.32, 4.34, 16.45], [-4.74, 2.16, 16.44], [-3.16, 4.37, 16.43], [-2.7, 6.13, 1.37], [-3.97, 8.38, 1.42], [-0.15, 6.09, 1.34], [-1.42, 8.28, 1.34], [-10.23, 6.19, 1.41], [-11.51, 8.31, 1.37], [-7.72, 6.28, 1.43], [-8.97, 8.44, 1.44], [-5.24, 6.25, 1.44], [-6.48, 8.47, 1.44], [-7.72, 7.7, 3.51], [-8.97, 5.5, 3.49], [-5.21, 7.69, 3.5], [-6.47, 5.51, 3.51], [-2.67, 7.63, 3.43], [-3.95, 5.48, 3.46], [-0.14, 7.61, 3.4], [-1.41, 5.43, 3.39], [-10.25, 7.66, 3.45], [-11.51, 5.44, 3.41], [-6.45, 6.98, 5.58], [-7.71, 4.78, 5.58], [-3.92, 6.94, 5.52], [-5.19, 4.77, 5.56], [-1.39, 6.89, 5.46], [-2.66, 4.72, 5.47], [-11.51, 6.89, 5.48], [-0.13, 4.7, 5.44], [-8.98, 6.96, 5.55], [-10.23, 4.74, 5.49], [-5.17, 6.28, 7.62], [-6.44, 8.49, 7.65], [-2.63, 6.16, 7.54], [-3.89, 8.41, 7.58], [-0.13, 6.11, 7.53], [-1.37, 8.3, 7.54], [-10.25, 6.19, 7.55], [-11.51, 8.31, 7.53], [-7.71, 6.3, 7.64], [-8.98, 8.45, 7.61], [-3.9, 5.54, 9.62], [-5.14, 7.87, 9.7], [-1.4, 5.29, 9.63], [-2.64, 7.56, 9.63], [-11.48, 5.34, 9.6], [-0.1, 7.42, 9.67], [-8.98, 5.63, 9.67], [-10.22, 7.65, 9.62], [-6.42, 5.76, 9.74], [-7.7, 7.94, 9.74], [-11.06, 6.55, 11.9], [-9.46, 8.72, 11.93], [-7.89, 6.51, 11.95], [-6.32, 8.7, 11.95], [-4.75, 6.53, 11.93], [-3.18, 8.74, 11.92], [-1.58, 6.57, 11.91], [0.01, 8.72, 11.97], [-0.0, 6.55, 14.16], [-11.05, 8.74, 14.18], [-9.48, 6.54, 14.17], [-7.9, 8.71, 14.18], [-6.32, 6.53, 14.19], [-4.74, 8.72, 14.18], [-3.16, 6.55, 14.16], [-1.59, 8.75, 14.17], [-1.58, 6.56, 16.42], [-0.0, 8.75, 16.42], [-11.06, 6.55, 16.43], [-9.48, 8.72, 16.45], [-7.9, 6.53, 16.45], [-6.32, 8.72, 16.45], [-4.74, 6.54, 16.44], [-3.16, 8.74, 16.44], [-12.67, 1.77, 10.75]], "top_of_the_easiest_route_A": [[-3.97, 3.23, 20.98], [-5.22, 1.21, 20.97], [-1.44, 2.96, 20.85], [-2.72, 0.88, 20.92], [-11.51, 3.06, 20.92], [-0.15, 0.77, 20.85], [-9.02, 3.4, 20.97], [-10.26, 1.04, 20.98], [-6.48, 3.5, 20.92], [-7.76, 1.31, 20.92], [-3.16, 2.19, 18.68], [-1.58, 4.4, 18.65], [-0.01, 2.21, 18.65], [-11.07, 4.38, 18.68], [-9.49, 2.15, 18.69], [-7.91, 4.32, 18.69], [-6.33, 2.13, 18.69], [-4.74, 4.34, 18.69], [-3.97, 7.61, 20.98], [-5.22, 5.59, 20.97], [-1.44, 7.33, 20.85], [-2.72, 5.25, 20.92], [-11.51, 7.44, 20.92], [-0.15, 5.14, 20.85], [-9.02, 7.78, 20.97], [-10.26, 5.42, 20.98], [-6.48, 7.88, 20.92], [-7.76, 5.69, 20.92], [-3.16, 6.56, 18.68], [-1.58, 8.78, 18.65], [-0.01, 6.59, 18.65], [-11.07, 8.76, 18.68], [-9.49, 6.53, 18.69], [-7.91, 8.7, 18.69], [-6.33, 6.51, 18.69], [-4.74, 8.72, 18.69], [-2.78, 1.74, 1.36], [-4.06, 4.0, 1.4], [-0.22, 1.72, 1.34], [-1.5, 3.9, 1.34], [-10.32, 1.82, 1.42], [-11.59, 3.94, 1.38], [-7.82, 1.9, 1.44], [-9.06, 4.06, 1.45], [-5.33, 1.87, 1.41], [-6.58, 4.09, 1.41], [-7.89, 3.32, 3.51], [-9.14, 1.12, 3.51], [-5.39, 3.31, 3.44], [-6.62, 1.12, 3.5], [-2.83, 3.25, 3.4], [-4.11, 1.08, 3.42], [-0.29, 3.24, 3.4], [-1.56, 1.04, 3.38], [-10.4, 3.29, 3.48], [-11.66, 1.07, 3.43], [-6.69, 2.58, 5.55], [-7.94, 0.4, 5.58], [-4.18, 2.55, 5.43], [-5.4, 0.36, 5.54], [-1.62, 2.51, 5.43], [-2.89, 0.32, 5.42], [-11.74, 2.54, 5.5], [-0.36, 0.32, 5.44], [-9.21, 2.59, 5.57], [-10.47, 0.38, 5.54], [-5.48, 1.82, 7.57], [-6.74, 4.07, 7.6], [-3.02, 1.8, 7.38], [-4.22, 3.97, 7.54], [-0.45, 1.76, 7.48], [-1.71, 3.92, 7.54], [-10.53, 1.89, 7.59], [-11.84, 4.01, 7.58], [-8.01, 1.91, 7.63], [-9.28, 4.1, 7.65], [-4.43, 0.91, 9.68], [-5.58, 3.24, 9.63], [-2.09, 0.94, 9.33], [-3.11, 3.09, 9.63], [-11.75, 1.15, 9.55], [-0.5, 3.14, 9.6], [-9.32, 1.38, 9.75], [-10.64, 3.52, 9.72], [-6.84, 1.22, 9.67], [-8.06, 3.52, 9.73], [-10.96, 2.15, 11.95], [-9.4, 4.31, 11.95], [-7.82, 2.14, 11.96], [-6.25, 4.35, 11.93], [-4.65, 2.2, 11.92], [-3.1, 4.41, 11.9], [-1.54, 2.2, 11.93], [0.07, 4.35, 11.9], [0.05, 2.16, 14.17], [-11.01, 4.34, 14.18], [-9.42, 2.15, 14.19], [-7.84, 4.34, 14.19], [-6.27, 2.16, 14.18], [-4.69, 4.36, 14.17], [-3.12, 2.18, 14.17], [-1.53, 4.36, 14.16], [-1.56, 2.18, 16.42], [0.03, 4.37, 16.42], [-11.03, 2.17, 16.44], [-9.45, 4.34, 16.45], [-7.87, 2.15, 16.45], [-6.29, 4.34, 16.45], [-4.71, 2.16, 16.44], [-3.13, 4.37, 16.43], [-2.77, 6.12, 1.37], [-4.06, 8.37, 1.4], [-0.22, 6.09, 1.34], [-1.5, 8.28, 1.34], [-10.32, 6.2, 1.43], [-11.59, 8.32, 1.38], [-7.82, 6.28, 1.44], [-9.06, 8.44, 1.45], [-5.33, 6.24, 1.42], [-6.58, 8.46, 1.43], [-7.88, 7.7, 3.52], [-9.15, 5.5, 3.51], [-5.36, 7.67, 3.48], [-6.64, 5.51, 3.49], [-2.83, 7.62, 3.4], [-4.1, 5.46, 3.45], [-0.29, 7.61, 3.4], [-1.56, 5.41, 3.4], [-10.41, 7.67, 3.48], [-11.67, 5.44, 3.44], [-6.68, 6.96, 5.56], [-7.95, 4.78, 5.57], [-4.14, 6.91, 5.52], [-5.42, 4.75, 5.52], [-1.62, 6.86, 5.44], [-2.89, 4.7, 5.48], [-11.74, 6.91, 5.5], [-0.36, 4.7, 5.49], [-9.22, 6.96, 5.58], [-10.48, 4.75, 5.56], [-5.45, 6.2, 7.58], [-6.71, 8.44, 7.62], [-2.94, 6.1, 7.56], [-4.16, 8.35, 7.6], [-0.45, 6.16, 7.56], [-1.69, 8.28, 7.44], [-10.55, 6.25, 7.62], [-11.8, 8.38, 7.53], [-8.0, 6.29, 7.63], [-9.27, 8.48, 7.64], [-4.31, 5.28, 9.65], [-5.55, 7.58, 9.64], [-1.73, 5.24, 9.66], [-3.04, 7.37, 9.7], [-11.9, 5.6, 9.64], [-0.54, 7.68, 9.62], [-9.32, 5.73, 9.74], [-10.58, 7.83, 9.68], [-6.8, 5.58, 9.66], [-8.04, 7.89, 9.73], [-10.94, 6.49, 11.94], [-9.4, 8.69, 11.96], [-7.81, 6.52, 11.95], [-6.24, 8.73, 11.92], [-4.66, 6.57, 11.91], [-3.08, 8.75, 11.91], [-1.49, 6.55, 11.93], [0.18, 8.68, 12.04], [0.06, 6.53, 14.18], [-10.97, 8.72, 14.23], [-9.42, 6.52, 14.19], [-7.84, 8.71, 14.18], [-6.26, 6.54, 14.18], [-4.68, 8.74, 14.16], [-3.11, 6.56, 14.16], [-1.53, 8.75, 14.18], [-1.56, 6.56, 16.42], [0.03, 8.75, 16.43], [-11.03, 6.54, 16.44], [-9.44, 8.72, 16.45], [-7.87, 6.52, 16.45], [-6.29, 8.72, 16.44], [-4.71, 6.54, 16.44], [-3.14, 8.74, 16.43], [-13.39, 0.85, 10.58]]}, "notes_on_the_results": {"doubts": ["For C as an interstitial, at the interface: at its highest point along [-101] the two sides have sheared by 0.4 Å, which one defect couldn't do to a wide interface, so that barrier may depend on the cell's width."]}, "run_times": ["search for forms and paths on the learned potential PET-MAD, 12 runs (108 to 185 atoms): 3 to 1,177 s each on 8 vCPUs (AMD EPYC, Intel Xeon).", "search for forms and paths on the learned potential PET-MAD (185 atoms): 2,002 s on 16 vCPUs (AMD EPYC).", "force constants on the learned potential PET-MAD, from which DFT's optimiser starts, 8 runs (184 to 185 atoms): 66 to 363 s each on 8 vCPUs (AMD EPYC, Intel Xeon).", "r²SCAN relaxations of forms, paths and saddles in the DFT code, 8 runs (184 to 185 atoms): 24 to 185 s each on one H100.", "r²SCAN single point, with a search for lower electronic states, in the DFT code, 13 runs (108 to 185 atoms): 36 to 72 s each on one H100.", "PBEsol stresses of the perfect crystal, for its lattice, in the DFT code (1 atoms): 4 s on 16 vCPUs (AMD EPYC).", "PBEsol single point, with a search for lower electronic states, in the DFT code, 7 runs (184 to 185 atoms): 27 to 32 s each on one H100.", "RPBE stresses of the perfect crystal, for its lattice, in the DFT code (1 atoms): 5 s on 16 vCPUs (AMD EPYC).", "RPBE single point, with a search for lower electronic states, in the DFT code, 7 runs (184 to 185 atoms): 28 to 39 s each on one H100.", "r²SCAN single point, with a search for lower electronic states, in the DFT code (184 atoms): 59 s on one H200.", "r²SCAN relaxations of forms, paths and saddles in the DFT code, 3 runs (108 to 109 atoms): 204 to 756 s each on 8 vCPUs (AMD EPYC, Intel Xeon).", "PBEsol single point, with a search for lower electronic states, in the DFT code, 4 runs (108 to 109 atoms): 364 to 705 s each on 8 vCPUs (AMD EPYC, AMD EPYC 9755, Intel Xeon).", "RPBE single point, with a search for lower electronic states, in the DFT code, 4 runs (108 to 109 atoms): 389 to 786 s each on 8 vCPUs (AMD EPYC, AMD EPYC 9755).", "r²SCAN single point, with a search for lower electronic states, in the DFT code (108 atoms): 371 s on 16 vCPUs (AMD EPYC)."]}